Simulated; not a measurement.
{"material": "R3m MoS₂(0001) on Pnnm FeSe₂(001)", "family": "junctions of semiconductors and insulators", "design": {"substrate": "FeSe2", "film": "MoS2 R3m", "fit": 1}, "method": "One abrupt interface between two stoichiometric slabs in vacuum, at 0 K, with the film strained to the substrate. Indices are on the axes of each space group's standard setting. Each crystal was relaxed beforehand in r²SCAN+rVV10 in VASP. The learned potential PET-MAD ranked its faces and endings, and with D3 chose the arrangement, and but for magnetic metals and some other magnets set the film's thinning and inner displacements and each slab's far face, which DFT holds as they are. r²SCAN+rVV10 in our DFT code (PAW, 480 eV, dipole correction) relaxed up to 6 Å on each side of the interface, and the same atoms of each slab alone, for up to three pairs of endings. The values are those of the pair with the highest work of separation less the cost of its two cuts, which is the potential's less what the bare slabs gain in DFT. Band edges are those of the unstrained bulk crystals in HSE06, plus any spin–orbit shift, lined up by the atoms' potentials in each slab's middle, and followed to the interface along any field there. The spin–orbit shifts of FeSe₂ and MoS₂ are from r²SCAN in VASP.", "check_against_measurements": {"summary": "The valence offsets were compared with published measurements on 103 pairs, whatever face was measured, and the conduction offsets on 40, many of them derived from measured gaps. They were 0.91 and 0.93 eV off (root mean square). Half of the valence offsets were within 0.38 eV, but 19 missed by over 1 eV, and the worst by 3.9 eV. Sorted afterwards, those with a face that is said to be made neutral by a partly filled plane, or with a warning of a field, did no better than predicting no change, and those with a gap of over 6 eV were about 1.2 eV off. The work and the dipole are unchecked. About a fifth of the library was added after this comparison: most of its magnets, ordered alloys and semimetals, every crystal of over 24 atoms, and those with Pr, Nd or a noble gas.", "properties": {"valence offset": {"bar": "missed, with a mean error in a change of 0.92 eV, against a bar of 0.35 and 1.76 for predicting no change", "least_change_taken_as_resolved": "0.95 eV"}, "conduction offset": {"bar": "missed, with a mean error in a change of 0.70 eV, against a bar of 0.35 and 1.42 for predicting no change", "least_change_taken_as_resolved": "0.95 eV"}}}, "known_limit": "Our DFT code often warns that a k-mesh, which is shifted off Γ, lacks the crystal's symmetry. For 107 bulk crystals with that warning, the HSE06 gaps were within 0.1 eV of VASP's. Its effect on the slabs is untested.", "warnings": ["Nothing tests how far the two crystals would react in time, or whether this interface could be grown. Other faces, endings or oxygen contents can give very different values."], "caution": "Some of these results are doubtful; see the notes after them.", "substrate": {"formula": "FeSe2", "space_group": "Pnnm", "lattice_lengths_A": [4.77, 5.745, 3.572], "face": "(001)", "cells_in_the_ending": 1, "outer_planes_before_relaxing": "FeSe₂, FeSe₂ at 1.8 Å", "on_the_relaxed_bare_face": "each element's outermost atom lies at a depth of 0.0 Å for Se and 0.3 Å for Fe", "hse06_gap_eV": 1.55, "r2scan_rvv10_gap_without_spin_orbit_coupling_eV": 0.79, "spin_orbit_coupling_included": true, "bare_ionisation_energy_eV": 5.61, "bare_electron_affinity_eV": 4.06}, "film": {"formula": "MoS2", "space_group": "R3m", "lattice_lengths_A": [3.178, 3.178, 18.608], "face": "(0001)", "cells_in_the_ending": 1, "outer_planes_before_relaxing": "S, Mo at 1.6 Å", "on_the_relaxed_bare_face": "each element's outermost atom lies at a depth of 0.0 Å for S and 1.5 Å for Mo", "note": "The lattice lengths are the unstrained crystal's, and the bare levels the strained film's.", "hse06_gap_eV": 1.41, "r2scan_rvv10_gap_without_spin_orbit_coupling_eV": 1.02, "spin_orbit_coupling_included": true, "bare_ionisation_energy_eV": 5.84, "bare_electron_affinity_eV": 4.43}, "fit": "6 cells of MoS₂(0001) on 2 of FeSe₂(001), with [10-10] along [010], in 54.8 Å² and 150 atoms; the film is strained by +4.4% and +0.1% in the plane and −0.7% along its normal", "values": {"valence_offset_eV": -0.08, "conduction_offset_eV": -0.22, "work_of_separation_J_per_m2": 0.33, "shortest_distance_across_A": 3.16, "interface_dipole_eV": 0.15, "alignment": "between types I and II, as the two valence edges are nearly level"}, "standard_errors": {}, "definitions": {"valence_offset_eV": "The film's valence edge less the substrate's.", "conduction_offset_eV": "The film's conduction edge less the substrate's.", "work_of_separation_J_per_m2": "The energy to part the interface into two relaxed slabs, with the film still strained.", "shortest_distance_across_A": "The shortest distance between an atom of the substrate and one of the film.", "interface_dipole_eV": "How far joining raises the film's levels against the substrate's, from where a common vacuum level puts them."}, "search": ["the learned potential PET-MAD, with D3's dispersion, relaxed 32 placings, and has a work of separation of 0.49 J/m² for this one", "FeSe₂ ends, before relaxing and in one cell of its face, in FeSe₂, FeSe₂ at 1.8 Å", "MoS₂ ends, before relaxing and in one cell of its face, in S, Mo at 1.6 Å"], "other_endings": [], "bonding": "shortest distance across 3.16 Å (S–Se, the film's atom first); contacts within 1.17 times their covalent radii and 0.7 Å of both atoms' shortest: none", "structure": {"cell_A": [[0.0, 5.745, 0.0], [-9.541, 0.0, 0.0], [0.0, 0.0, 60.48]], "symbols": "Fe Se Se Fe Se Se Fe Se Se Fe Se Se Fe Se Se Fe Se Se Fe Se Se Fe Se Se Fe Se Se Fe Se Se Fe Se Se Fe Se Se Fe Se Se Fe Se Se Fe Se Se Fe Se Se Fe Se Se Fe Se Se Fe Se Se Fe Se Se Fe Se Se Fe Se Se Fe Se Se Fe Se Se Fe Se Se Fe Se Se S Mo S S Mo S S Mo S S Mo S S Mo S S Mo S S Mo S S Mo S S Mo S S Mo S S Mo S S Mo S S Mo S S Mo S S Mo S S Mo S S Mo S S Mo S S Mo S S Mo S S Mo S S Mo S S Mo S S Mo S", "substrate_atoms": 78, "positions_from_the_learned_potential_A": [[-4.77, 5.74, 7.69], [-0.96, 3.68, 7.39], [-3.81, 2.06, 7.4], [-2.38, 2.87, 9.18], [-3.38, 4.96, 9.25], [-1.39, 0.78, 9.25], [-4.77, 5.74, 10.99], [-1.02, 3.62, 10.98], [-3.75, 2.13, 10.98], [-2.39, 2.87, 12.77], [-3.4, 4.99, 12.77], [-1.37, 0.75, 12.77], [-4.77, 0.0, 14.56], [-1.02, 3.62, 14.56], [-3.75, 2.12, 14.56], [-2.39, 2.87, 16.34], [-3.4, 4.99, 16.34], [-1.37, 0.75, 16.34], [-4.77, 0.0, 18.13], [-1.02, 3.62, 18.13], [-3.75, 2.12, 18.13], [-2.39, 2.87, 19.92], [-3.4, 4.99, 19.92], [-1.37, 0.75, 19.92], [-4.77, 0.0, 21.7], [-1.02, 3.62, 21.7], [-3.75, 2.12, 21.7], [-2.39, 2.87, 23.49], [-3.4, 4.99, 23.49], [-1.37, 0.75, 23.49], [-4.77, 5.74, 25.27], [-1.02, 3.62, 25.27], [-3.75, 2.12, 25.27], [-2.39, 2.87, 27.06], [-3.4, 4.98, 27.04], [-1.37, 0.77, 27.04], [-4.77, 5.72, 28.68], [-0.97, 3.7, 28.78], [-3.81, 2.05, 28.76], [-9.54, 5.74, 7.69], [-5.73, 3.68, 7.39], [-8.58, 2.06, 7.4], [-7.15, 2.87, 9.18], [-8.15, 4.96, 9.25], [-6.16, 0.78, 9.25], [-9.54, 5.74, 10.99], [-5.79, 3.62, 10.98], [-8.52, 2.13, 10.98], [-7.16, 2.87, 12.77], [-8.17, 4.99, 12.77], [-6.14, 0.75, 12.77], [0.0, 0.0, 14.56], [-5.79, 3.62, 14.56], [-8.52, 2.12, 14.56], [-7.16, 2.87, 16.34], [-8.17, 4.99, 16.34], [-6.14, 0.75, 16.34], [0.0, 0.0, 18.13], [-5.79, 3.62, 18.13], [-8.52, 2.12, 18.13], [-7.16, 2.87, 19.92], [-8.17, 4.99, 19.92], [-6.14, 0.75, 19.92], [0.0, 0.0, 21.7], [-5.79, 3.62, 21.7], [-8.52, 2.12, 21.7], [-7.16, 2.87, 23.49], [-8.17, 4.99, 23.49], [-6.14, 0.75, 23.49], [-9.54, 5.74, 25.27], [-5.79, 3.62, 25.28], [-8.52, 2.12, 25.28], [-7.15, 2.87, 27.09], [-8.16, 4.99, 27.05], [-6.15, 0.75, 27.05], [-9.53, 0.02, 28.68], [-5.71, 3.63, 28.82], [-8.6, 2.12, 28.81], [-2.27, 0.03, 53.09], [-2.27, 1.93, 51.55], [-2.27, 0.03, 50.01], [-0.68, 4.78, 46.99], [-0.68, 0.94, 45.45], [-0.68, 4.78, 43.91], [-0.68, 0.95, 40.83], [-2.27, 5.72, 39.29], [-0.68, 0.95, 37.75], [-2.27, 5.7, 34.76], [-2.27, 1.87, 33.25], [-2.27, 5.72, 31.68], [-5.45, 0.03, 53.09], [-5.45, 1.93, 51.55], [-5.45, 0.03, 50.01], [-3.86, 4.78, 46.99], [-3.86, 0.94, 45.45], [-3.86, 4.78, 43.91], [-3.86, 0.95, 40.83], [-5.45, 5.72, 39.29], [-3.86, 0.95, 37.75], [-5.47, 5.72, 34.72], [-5.45, 1.88, 33.2], [-5.42, 5.74, 31.63], [-3.86, 2.9, 53.09], [-3.86, 4.81, 51.55], [-3.86, 2.9, 50.01], [-2.27, 1.9, 46.99], [-2.27, 3.81, 45.45], [-2.27, 1.91, 43.91], [-2.27, 3.82, 40.83], [-3.86, 2.85, 39.29], [-2.27, 3.82, 37.75], [-3.87, 2.86, 34.77], [-3.86, 4.77, 33.21], [-3.84, 2.87, 31.73], [-8.63, 0.03, 53.09], [-8.63, 1.93, 51.55], [-8.63, 0.03, 50.01], [-7.04, 4.78, 46.99], [-7.04, 0.94, 45.45], [-7.04, 4.78, 43.91], [-7.04, 0.95, 40.83], [-8.63, 5.72, 39.29], [-7.04, 0.95, 37.75], [-8.61, 5.69, 34.72], [-8.63, 1.85, 33.21], [-8.66, 5.69, 31.63], [-7.04, 2.9, 53.09], [-7.04, 4.81, 51.55], [-7.04, 2.9, 50.01], [-5.45, 1.9, 46.99], [-5.45, 3.81, 45.45], [-5.45, 1.91, 43.91], [-5.45, 3.82, 40.83], [-7.04, 2.85, 39.29], [-5.45, 3.82, 37.75], [-7.04, 2.85, 34.73], [-7.04, 4.74, 33.16], [-7.05, 2.82, 31.67], [-0.68, 2.9, 53.09], [-0.68, 4.81, 51.55], [-0.68, 2.9, 50.01], [-8.63, 1.9, 46.99], [-8.63, 3.81, 45.45], [-8.63, 1.91, 43.91], [-8.63, 3.82, 40.83], [-0.68, 2.85, 39.29], [-8.63, 3.82, 37.75], [-0.67, 2.83, 34.77], [-0.68, 4.74, 33.21], [-0.69, 2.82, 31.73]], "relaxed_positions_A": [[-4.77, 5.74, 7.69], [-0.96, 3.68, 7.39], [-3.81, 2.06, 7.4], [-2.38, 2.87, 9.18], [-3.38, 4.96, 9.25], [-1.39, 0.78, 9.25], [-4.77, 5.74, 10.99], [-1.02, 3.62, 10.98], [-3.75, 2.13, 10.98], [-2.39, 2.87, 12.77], [-3.4, 4.99, 12.77], [-1.37, 0.75, 12.77], [-4.77, 0.0, 14.56], [-1.02, 3.62, 14.56], [-3.75, 2.12, 14.56], [-2.39, 2.87, 16.34], [-3.4, 4.99, 16.34], [-1.37, 0.75, 16.34], [-4.77, 0.0, 18.13], [-1.02, 3.62, 18.13], [-3.75, 2.12, 18.13], [-2.39, 2.87, 19.92], [-3.4, 4.99, 19.92], [-1.37, 0.75, 19.92], [-4.77, 0.0, 21.7], [-1.02, 3.62, 21.7], [-3.75, 2.12, 21.7], [-2.39, 2.87, 23.49], [-3.4, 4.99, 23.49], [-1.37, 0.75, 23.49], [-4.77, 5.74, 25.25], [-1.01, 3.62, 25.26], [-3.75, 2.12, 25.26], [-2.38, 2.87, 27.03], [-3.4, 4.97, 26.99], [-1.37, 0.78, 26.99], [-4.75, 5.71, 28.61], [-1.0, 3.7, 28.81], [-3.77, 2.04, 28.8], [-9.54, 5.74, 7.69], [-5.73, 3.68, 7.39], [-8.58, 2.06, 7.4], [-7.15, 2.87, 9.18], [-8.15, 4.96, 9.25], [-6.16, 0.78, 9.25], [-9.54, 5.74, 10.99], [-5.79, 3.62, 10.98], [-8.52, 2.13, 10.98], [-7.16, 2.87, 12.77], [-8.17, 4.99, 12.77], [-6.14, 0.75, 12.77], [0.0, 0.0, 14.56], [-5.79, 3.62, 14.56], [-8.52, 2.12, 14.56], [-7.16, 2.87, 16.34], [-8.17, 4.99, 16.34], [-6.14, 0.75, 16.34], [0.0, 0.0, 18.13], [-5.79, 3.62, 18.13], [-8.52, 2.12, 18.13], [-7.16, 2.87, 19.92], [-8.17, 4.99, 19.92], [-6.14, 0.75, 19.92], [0.0, 0.0, 21.7], [-5.79, 3.62, 21.7], [-8.52, 2.12, 21.7], [-7.16, 2.87, 23.49], [-8.17, 4.99, 23.49], [-6.14, 0.75, 23.49], [-9.53, 5.75, 25.25], [-5.8, 3.62, 25.28], [-8.51, 2.13, 25.28], [-7.15, 2.87, 27.09], [-8.17, 4.99, 27.03], [-6.14, 0.76, 27.03], [-9.55, 0.03, 28.62], [-5.7, 3.62, 28.87], [-8.61, 2.13, 28.87], [-2.28, 0.06, 53.25], [-2.28, 1.97, 51.71], [-2.28, 0.06, 50.17], [-0.69, 4.81, 47.14], [-0.69, 0.97, 45.61], [-0.69, 4.81, 44.07], [-0.69, 0.98, 40.99], [-2.28, 5.76, 39.45], [-0.69, 0.98, 37.91], [-2.27, 5.7, 34.87], [-2.28, 1.87, 33.36], [-2.28, 5.72, 31.79], [-5.46, 0.06, 53.25], [-5.46, 1.97, 51.71], [-5.46, 0.06, 50.17], [-3.87, 4.81, 47.14], [-3.87, 0.97, 45.61], [-3.87, 4.81, 44.07], [-3.87, 0.98, 40.99], [-5.46, 5.76, 39.45], [-3.87, 0.98, 37.91], [-5.47, 5.71, 34.86], [-5.46, 1.88, 33.35], [-5.45, 5.74, 31.78], [-3.87, 2.93, 53.25], [-3.87, 4.84, 51.71], [-3.87, 2.94, 50.17], [-2.28, 1.94, 47.14], [-2.28, 3.84, 45.61], [-2.28, 1.94, 44.07], [-2.28, 3.85, 40.99], [-3.87, 2.88, 39.45], [-2.28, 3.85, 37.91], [-3.87, 2.85, 34.89], [-3.87, 4.76, 33.34], [-3.87, 2.86, 31.84], [-8.64, 0.06, 53.25], [-8.64, 1.97, 51.71], [-8.64, 0.06, 50.17], [-7.05, 4.81, 47.14], [-7.05, 0.97, 45.61], [-7.05, 4.81, 44.07], [-7.05, 0.98, 40.99], [-8.64, 5.76, 39.45], [-7.05, 0.98, 37.91], [-8.64, 5.69, 34.85], [-8.64, 1.86, 33.35], [-8.65, 5.69, 31.77], [-7.05, 2.93, 53.25], [-7.05, 4.84, 51.71], [-7.05, 2.94, 50.17], [-5.46, 1.94, 47.14], [-5.46, 3.84, 45.61], [-5.46, 1.94, 44.07], [-5.46, 3.85, 40.99], [-7.05, 2.88, 39.45], [-5.46, 3.85, 37.91], [-7.05, 2.84, 34.88], [-7.05, 4.73, 33.32], [-7.05, 2.82, 31.82], [-0.69, 2.93, 53.25], [-0.69, 4.84, 51.71], [-0.69, 2.94, 50.17], [-8.64, 1.94, 47.14], [-8.64, 3.84, 45.61], [-8.64, 1.94, 44.07], [-8.64, 3.85, 40.99], [-0.69, 2.88, 39.45], [-8.64, 3.85, 37.91], [-0.68, 2.83, 34.88], [-0.69, 4.73, 33.33], [-0.69, 2.81, 31.84]], "largest_force_eV_per_A": 0.054}, "notes_on_the_results": {"warnings": ["Alone, the slab of FeSe₂ has states deep in its gap, as a face that isn't fully reconstructed does. Its bare levels, the dipole and the work may therefore be far from a real surface's, and so may the line-up where the crystals hardly bond.", "The joined cell has next to no gap in r²SCAN, so the offsets depend on how the states there are filled.", "The comparison with measurements had no search of the whole zone, and took every spin–orbit shift from r²SCAN, so it doesn't test how the edges of FeSe₂ are found here."]}, "run_times": ["structure search with the learned potential PET-MAD and D3 (150 atoms): 161 s on 16 vCPUs (AMD EPYC).", "r²SCAN+rVV10 potentials and edges of a bulk crystal in our DFT code, 2 runs (3 to 6 atoms): 6 to 9 s each on 16 vCPUs (AMD EPYC).", "HSE06 band edges of a bulk crystal in our DFT code, 2 runs (3 to 6 atoms): 12 to 17 s each on 16 vCPUs (AMD EPYC).", "r²SCAN+rVV10 relaxation of a slab in our DFT code, 3 runs (72 to 150 atoms): 104 to 686 s each on 16 vCPUs (Intel Xeon).", "r²SCAN+rVV10 single point of a slab in our DFT code, 3 runs (72 to 150 atoms): 27 to 191 s each on 16 vCPUs (Intel Xeon).", "HSE06 band edges of FeSe₂, at listed points and over the zone, in our DFT code (6 atoms): 11 s on 16 vCPUs (AMD EPYC).", "HSE06 band edges of MoS₂, at listed points and over the zone, in our DFT code (3 atoms): 16 s on 16 vCPUs (AMD EPYC)."]}